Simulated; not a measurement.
{"subject": "Segregation of Ni to the Σ7 (321)[-111] symmetric tilt boundary of Cu (fcc)", "series": ["Guests at the Σ7 (321)[-111] symmetric tilt boundary of Cu (fcc), in which the guest changes", "Ni at the grain boundaries of Cu (fcc), in which the boundary changes", "Ni at the Σ7 (321)[-111] symmetric tilt boundary of fcc metals, in which the host changes"], "method": "Plane-wave PAW r²SCAN, at a cutoff of 480 eV, with no spin–orbit coupling, zero-point energy or entropy. The periodic cell has 200 sites and one guest for every 0.96 nm² of the boundary, 9.1 Å from its images. Its size is fixed, and its second boundary, whose atoms are held, is 12.2 Å away. The learned potential PET-MAD proposed forms at the boundary from 30 starts. r²SCAN relaxed 14 of those forms, mostly the likeliest to be lowest. The perfect crystal, in a cell of 108 sites, was searched likewise. The starts had the guest both on sites and in holes, and an atom that it replaces goes to the perfect crystal. A guest beside a vacancy wasn't tried, and a large one may lie lower there. Relaxations ran to 0.015 eV/Å, looser than the program's default, on 4 k-points with a Gaussian smearing of 0.25 eV. Each energy is a single point on 26 k-points, at a smearing of 0.15 eV, with a search for lower electronic states, extrapolated to no smearing. In those the program solves a few k-points and interpolates to the rest, which isn't its default, and the search's trials take a coarser mesh. The other cells' meshes are about as dense. The other methods are such single points on r²SCAN's lowest structures, scaled to their own volume of Cu: PBEsol (360 eV, lengths × 0.9964) and RPBE (360 eV, lengths × 1.0269). Neighbours are an element's atoms up to 1.25 times as far as its nearest. A segregation energy is a form's energy less that of the guest's lowest form in the perfect crystal, so a negative one means that the boundary binds it. Whether the guest would dissolve or precipitate isn't tested.", "known_errors": "In our tests on 14 cases in metals, twice the area moved the lowest segregation energy by 0.04 eV on average (6% of the mean size, and at most 0.20 eV), and the change in the work of separation by 0.05 eV on average (5% of the mean size, and at most 0.39 eV). Harder searches on other potentials found a form over 0.05 eV lower, in the bulk or at the boundary, in none of 40 random cases, and on the faces in 1 of 40.", "lab_check": "This sort missed its lab check, of segregation energies in metals. Differences between guests' enthalpies in one metal were off by 0.43 eV, or 139% of their measured size. The median of three of our higher-energy boundaries stood for a polycrystal. Ours is the lowest site's energy at 0 K, while a measurement is made hot, and averages over many sites.", "clean_boundary": {"method": "r²SCAN", "crystal": "fcc", "sigma": 7, "disorientation_deg": 38.21, "energy_J_m2": 0.951, "excess_volume_A": 0.25, "work_of_separation_J_m2": 2.79, "roomiest_hole_radius_A": 1.97, "roomiest_hole_radius_in_the_bulk_A": 1.79, "repeat_in_coincidence_cells": 1, "found_by": "A search of 1,609 trials on interatomic potentials, ranked by the learned PET-MAD, varied the grains' slide, the boundary's number of atoms and its repeat, at the crystal's composition. r²SCAN relaxed the lowest candidates, and this is the lowest of those that ended soundly, or the simplest that ties with it."}, "in_the_perfect_crystal": [{"form": "in place of Cu", "r²SCAN": {"site_without_the_guest": {"neighbours": "12 Cu at a mean 2.53 Å", "Voronoi_volume_A3": 11.4}, "guest_to_neighbours_A": {"Cu": [2.51, 2.51, 2.52, 2.52, 2.52, 2.52, 2.52, 2.52, 2.52, 2.52, 2.52, 2.52]}, "guest_Voronoi_volume_A3": 11.3, "largest_move_of_the_host_A": 0.01, "guest_Bader_charge_e": -0.08}}], "at_the_boundary": [{"form": "in place of Cu, 3.0 Å from the plane", "such_places_per_nm2": 4.18, "r²SCAN": {"site_without_the_guest": {"neighbours": "12 Cu at a mean 2.52 Å", "Voronoi_volume_A3": 11.3}, "guest_to_neighbours_A": {"Cu": [2.47, 2.47, 2.48, 2.49, 2.49, 2.5, 2.5, 2.51, 2.52, 2.52, 2.55, 2.55]}, "guest_Voronoi_volume_A3": 11.1, "largest_move_of_the_host_A": 0.03, "guest_Bader_charge_e": -0.1, "segregation_energy_eV": 0.01}}, {"form": "in place of Cu, 3.4 Å from the plane", "such_places_per_nm2": 4.18, "r²SCAN": {"site_without_the_guest": {"neighbours": "12 Cu at a mean 2.54 Å", "Voronoi_volume_A3": 11.6}, "guest_to_neighbours_A": {"Cu": [2.45, 2.49, 2.5, 2.51, 2.52, 2.52, 2.53, 2.54, 2.54, 2.54, 2.57, 2.6]}, "guest_Voronoi_volume_A3": 11.4, "largest_move_of_the_host_A": 0.03, "guest_Bader_charge_e": -0.06, "segregation_energy_eV": 0.02}}, {"form": "in place of Cu, 3.0 Å from the plane", "such_places_per_nm2": 4.18, "r²SCAN": {"site_without_the_guest": {"neighbours": "12 Cu at a mean 2.55 Å", "Voronoi_volume_A3": 11.7}, "guest_to_neighbours_A": {"Cu": [2.43, 2.48, 2.48, 2.48, 2.52, 2.53, 2.55, 2.55, 2.56, 2.57, 2.57, 2.69]}, "guest_Voronoi_volume_A3": 11.5, "largest_move_of_the_host_A": 0.05, "guest_Bader_charge_e": -0.07, "segregation_energy_eV": 0.02}}, {"form": "in place of Cu, 2.6 Å from the plane", "such_places_per_nm2": 4.18, "r²SCAN": {"site_without_the_guest": {"neighbours": "12 Cu at a mean 2.54 Å", "Voronoi_volume_A3": 11.4}, "guest_to_neighbours_A": {"Cu": [2.34, 2.46, 2.46, 2.48, 2.48, 2.48, 2.5, 2.52, 2.54, 2.59, 2.62, 2.79]}, "guest_Voronoi_volume_A3": 11.2, "largest_move_of_the_host_A": 0.04, "guest_Bader_charge_e": -0.09, "segregation_energy_eV": 0.04}}, {"form": "in place of Cu, 3.5 Å from the plane", "such_places_per_nm2": 4.18, "r²SCAN": {"site_without_the_guest": {"neighbours": "12 Cu at a mean 2.54 Å", "Voronoi_volume_A3": 11.5}, "guest_to_neighbours_A": {"Cu": [2.43, 2.45, 2.48, 2.49, 2.51, 2.52, 2.52, 2.52, 2.52, 2.53, 2.57, 2.74]}, "guest_Voronoi_volume_A3": 11.3, "largest_move_of_the_host_A": 0.04, "guest_Bader_charge_e": -0.08, "segregation_energy_eV": 0.05}}, {"form": "in place of Cu, 1.7 Å from the plane", "such_places_per_nm2": 4.18, "r²SCAN": {"site_without_the_guest": {"neighbours": "11 Cu at a mean 2.50 Å", "Voronoi_volume_A3": 11.5}, "guest_to_neighbours_A": {"Cu": [2.3, 2.41, 2.43, 2.44, 2.45, 2.48, 2.48, 2.49, 2.49, 2.67, 2.76]}, "guest_Voronoi_volume_A3": 11.3, "largest_move_of_the_host_A": 0.03, "guest_Bader_charge_e": -0.11, "segregation_energy_eV": 0.05}}, {"form": "in place of Cu, 0.4 Å from the plane (the tightest site)", "such_places_per_nm2": 4.18, "r²SCAN": {"site_without_the_guest": {"neighbours": "10 Cu at a mean 2.47 Å", "Voronoi_volume_A3": 11.3}, "guest_to_neighbours_A": {"Cu": [2.3, 2.33, 2.34, 2.39, 2.43, 2.43, 2.45, 2.46, 2.57, 2.81]}, "guest_Voronoi_volume_A3": 11.1, "largest_move_of_the_host_A": 0.04, "guest_Bader_charge_e": -0.15, "segregation_energy_eV": 0.1}}, {"form": "in place of Cu, 0.8 Å from the plane (the roomiest site)", "such_places_per_nm2": 4.18, "r²SCAN": {"site_without_the_guest": {"neighbours": "12 Cu at a mean 2.64 Å", "Voronoi_volume_A3": 13.2}, "guest_to_neighbours_A": {"Cu": [2.43, 2.5, 2.54, 2.56, 2.57, 2.58, 2.58, 2.68, 2.7, 2.73, 2.77, 2.84]}, "guest_Voronoi_volume_A3": 12.9, "largest_move_of_the_host_A": 0.05, "guest_Bader_charge_e": -0.01, "segregation_energy_eV": 0.16}}], "lowest_form": {"segregation_energy_eV": {"r²SCAN": 0.01, "PBEsol": 0.01, "RPBE": 0.01}, "agreement": "In r²SCAN, PBEsol and RPBE the value is within 0.05 eV of zero."}, "cohesion": {"method": "The cell is parted at the weakest cut that was found for the clean boundary (others may be as weak) by 13 Å of vacuum, with a dipole correction, and relaxed. The change in the work of separation is the guest's energy on the faces less that in its lowest form at the boundary (Rice and Wang's measure), so a positive one strengthens it and a negative one embrittles it. This is ideal brittle parting, with no plasticity, and it matters only as far as the guest gathers there. r²SCAN relaxed 3 of the potential's forms on the faces.", "lab_check": "This sort passed its lab check, of the sign of a guest's effect on cohesion in metals. Most of those measurements are loose, and the size of the change is unchecked.", "with_the_guest_in_its_lowest_form_on_or_just_under_either_face": {"form": "in place of Cu, 2.2 Å beneath the outermost plane of a face", "r²SCAN": {"site_without_the_guest": {"neighbours": "12 Cu at a mean 2.52 Å", "Voronoi_volume_A3": 11.3}, "guest_to_neighbours_A": {"Cu": [2.37, 2.47, 2.49, 2.5, 2.51, 2.51, 2.52, 2.52, 2.53, 2.53, 2.54, 2.56]}, "guest_Voronoi_volume_A3": 11.1, "largest_move_of_the_host_A": 0.04, "guest_Bader_charge_e": -0.06, "change_in_work_function_eV": 0.0, "segregation_energy_eV": 0.0}, "change_in_work_of_separation_eV_per_guest": {"r²SCAN": -0.01, "PBEsol": 0.0, "RPBE": -0.01}, "at_this_coverage": {"r²SCAN": {"J_m2": 0.0, "percent_of_the_clean_work": -0.1}}, "agreement": "In r²SCAN, PBEsol and RPBE the value is within 0.05 eV of zero."}, "with_the_guest_left_where_that_cut_finds_it": "the same form"}, "structure": {"about": "The lowest form at the boundary, relaxed in r²SCAN, in Å, from the guest outwards. The boundary is normal to z.", "cell": [[8.258, -3.862, 0.0], [8.258, 7.724, 0.0], [0.0, 0.0, 24.392]], "atoms": "Ni 0.00 0.00 0.00; Cu 0.02 1.52 -1.94; Cu -2.05 -0.25 1.36; Cu 0.02 -1.63 1.87; Cu 0.15 -0.87 -2.33; Cu 2.07 0.38 -1.33; Cu 0.01 0.85 2.35; Cu 0.02 -2.45 -0.50; Cu -2.03 1.39 -0.50; Cu 0.03 2.48 0.41; Cu 2.08 -1.36 0.41; Cu -2.03 -1.00 -1.15; Cu 2.07 1.16 0.94; Cu -2.05 -2.70 0.94; Cu 2.08 -0.53 2.81; Cu -2.04 2.22 1.88; Cu 2.09 -2.34 -1.97; Cu 2.08 2.85 -1.17; Cu -1.55 0.61 -3.80; Cu -1.92 2.98 -2.34; Cu -2.04 -3.48 -1.34; Cu 2.50 -0.54 -3.41; Cu -2.05 -1.89 3.30; Cu 0.02 -0.82 4.25; Cu 0.01 -4.11 1.37; Cu -4.10 0.38 -1.34; Cu -4.10 -1.37 0.41; Cu -2.04 0.58 3.79; Cu 2.08 -3.01 2.36; Cu 0.02 3.33 2.80; Cu 4.13 -0.25 1.37; Cu 2.08 1.97 3.31; Cu -4.11 1.17 0.94; Cu 2.06 -3.86 0.00; Cu -1.70 -1.96 -3.52; Cu 2.07 3.61 1.37; Cu 4.14 1.40 -0.51; Cu 4.14 -1.01 -1.17; Cu 0.02 4.24 -1.34; Cu 2.43 1.90 -3.53; Cu 0.40 -0.86 -4.68; Cu 0.43 3.31 -3.41; Cu -4.11 -0.52 2.80; Cu 0.02 -4.87 -1.17; Cu 0.02 -3.28 3.79; Cu 0.01 1.69 4.74; Cu 0.51 -3.26 -3.81; Cu -3.69 -0.54 -3.42; Cu 4.15 2.22 1.88; Cu -4.10 -2.34 -1.96; Cu 0.02 5.02 0.94; Cu 0.40 1.58 -5.07; Cu -3.77 1.90 -3.53; Cu 2.09 0.31 5.18; Cu -2.05 -4.39 2.80; Cu -2.05 3.04 4.26; Cu -4.11 -3.01 2.36; Cu 2.08 -2.17 4.75; Cu 4.14 -1.89 3.31; Cu 4.15 0.58 3.79; Cu 4.13 3.86 0.00; Cu 4.28 2.98 -2.34; Cu -1.63 -4.41 -3.41; Cu -1.67 3.00 -4.68; Cu 4.64 0.61 -3.80; Cu 2.47 -2.28 -5.06; Cu 2.48 0.31 -5.60; Cu -2.05 -1.06 5.70; Cu 6.19 0.00 0.00; Cu 2.09 4.44 3.79; Cu -1.68 -1.08 -5.95; Cu 2.58 4.47 -3.80; Cu -6.04 -0.88 -2.34; Cu 0.01 -0.02 6.59; Cu -2.04 -3.55 5.18; Cu -4.11 0.31 5.18; Cu 0.01 -5.75 3.31; Cu -4.11 -2.17 4.74; Cu 0.02 4.18 5.18; Cu -6.17 -1.64 1.88; Cu -6.17 -2.46 -0.51; Cu 4.15 3.04 4.25; Cu 2.08 2.80 5.70; Cu -3.73 -2.28 -5.07; Cu 6.21 0.85 2.36; Cu 6.22 1.52 -1.96; Cu -2.02 1.38 6.24; Cu 6.22 2.49 0.41; Cu 0.04 -2.49 6.24; Cu -3.71 0.32 -5.61; Cu -1.65 1.36 -6.49; Cu -1.65 -3.55 -5.60; Cu 0.41 -2.51 -6.49; Cu 0.42 4.18 -5.60; Cu 2.45 2.78 -5.95; Cu 0.40 -0.02 -7.01; Cu 4.14 -1.06 5.71; Cu 4.53 3.00 -4.68; Cu -5.80 -0.86 -4.69; Cu 0.01 -4.92 5.70; Cu 2.09 -1.28 7.12; Cu -6.18 -0.82 4.25; Cu 4.51 -1.08 -5.95; Cu 0.02 2.58 7.12; Cu 4.17 1.38 6.24; Cu 0.38 -4.94 -5.95; Cu 0.41 2.47 -7.45; Cu 2.09 1.16 7.51; Cu -2.06 3.85 6.59; Cu 2.48 -1.39 -7.45; Cu 6.21 1.69 4.75; Cu 4.54 1.36 -6.49; Cu -1.66 3.85 -7.01; Cu -2.04 -2.70 7.51; Cu -4.11 -1.28 7.12; Cu 2.48 1.12 -7.94; Cu -3.72 -1.39 -7.45; Cu 6.59 1.58 -5.07; Cu -1.65 -2.75 -7.94; Cu -1.66 -0.28 -8.40; Cu -4.10 1.16 7.51; Cu -2.15 -0.31 8.38; Cu 4.13 3.85 6.59; Cu 0.07 -1.59 8.66; Cu -0.01 0.84 8.78; Cu -3.72 1.12 -7.94; Cu -3.73 -3.88 -7.01; Cu -7.90 -1.97 -3.53; Cu 0.03 5.02 7.51; Cu -6.19 -0.02 6.59; Cu -5.78 -2.51 -6.49; Cu 0.42 -1.67 -8.89; Cu -5.79 -0.02 -7.01; Cu -6.15 -2.48 6.24; Cu -2.00 2.27 8.66; Cu -1.65 2.19 -8.89; Cu 4.04 -0.31 8.38; Cu 1.98 3.56 8.38; Cu -0.09 -4.17 8.38; Cu 0.41 -4.14 -8.40; Cu 0.41 4.98 -7.94; Cu 0.41 0.82 -9.39; Cu 2.47 3.58 -8.40; Cu 2.05 -3.02 8.78; Cu 4.54 -0.28 -8.40; Cu 6.21 2.58 7.12; Cu 4.19 2.27 8.66; Cu 2.48 -0.55 -9.83; Cu -4.14 -3.02 8.78; Cu 2.48 -3.04 -9.39; Cu 2.35 1.18 9.85; Cu 4.54 2.19 -8.89; Cu 6.61 2.47 -7.45; Cu -1.78 -2.69 9.85; Cu 0.42 3.31 -9.83; Cu -3.71 -0.55 -9.83; Cu -3.72 -3.04 -9.39; Cu 0.42 2.64 10.24; Cu 2.48 -1.23 10.24; Cu -1.65 -1.93 -10.31; Cu -3.84 1.18 9.85; Cu -6.13 -1.59 8.66; Cu -5.78 -1.67 -8.89; Cu 6.18 0.84 8.78; Cu 2.48 1.93 -10.31; Cu 0.42 -0.08 10.85; Cu -1.65 -4.42 -9.83; Cu -3.71 -1.23 10.24; Cu -1.64 0.55 -10.82; Cu 0.29 5.04 9.85; Cu -3.72 1.93 -10.31; Cu -1.64 1.30 11.02; Cu 0.42 -0.87 -11.25; Cu 0.42 -2.56 11.02; Cu 0.43 -3.32 -10.82; Cu 6.61 0.82 -9.39; Cu -1.64 3.78 10.85; Cu 4.56 0.55 -10.82; Cu -1.64 3.00 -11.26; Cu -1.64 -1.10 11.69; Cu 0.41 1.66 -11.79; Cu 2.49 4.41 -10.82; Cu 4.55 1.30 11.02; Cu -3.71 -3.94 10.85; Cu 2.47 -2.20 -11.79; Cu 2.49 2.76 11.69; Cu -5.77 -0.08 10.85; Cu 2.51 0.30 12.20; Cu 6.61 2.64 10.24; Cu 4.55 3.00 -11.25; Cu -3.72 -2.20 -11.79; Cu 4.55 -1.10 11.69; Cu -5.77 -0.87 -11.25; Cu -5.77 -2.56 11.02; Cu 0.42 -4.96 11.69; Cu -3.69 0.30 12.20; Cu -1.62 -3.57 12.20; Cu 0.44 4.16 12.20; Cu -7.85 -1.93 -10.31; Cu 6.60 1.66 -11.79"}, "run_times": ["relaxations with the learned potential PET-MAD, which propose the guest's sites, 3 runs (108 to 200 atoms): 90 to 315 s each on 16 vCPUs (AMD EPYC, Intel Xeon).", "r²SCAN relaxation, 4 runs (108 to 109 atoms): 104 to 298 s each on 8 vCPUs (AMD EPYC).", "r²SCAN single point, with a search for lower electronic states, in the DFT code, 3 runs (108 to 200 atoms): 27 to 119 s each on one H200.", "PBEsol stresses of the perfect crystal, for its lattice, in the DFT code (1 atoms): 4 s on 16 vCPUs (AMD EPYC).", "PBEsol single point, with a search for lower electronic states, in the DFT code, 2 runs (108 atoms): 322 to 393 s each on 8 vCPUs (AMD EPYC).", "RPBE stresses of the perfect crystal, for its lattice, in the DFT code (1 atoms): 5 s on 16 vCPUs (AMD EPYC).", "RPBE single point, with a search for lower electronic states, in the DFT code, 2 runs (108 atoms): 355 to 446 s each on 8 vCPUs (AMD EPYC).", "r²SCAN relaxation, 7 runs (200 atoms): 477 to 882 s each on 16 vCPUs (AMD EPYC, Intel Xeon).", "r²SCAN relaxation, in which at least one calculation stopped for want of memory, 3 runs: 604 to 942 s each on 16 vCPUs (AMD EPYC, Intel Xeon).", "r²SCAN relaxation, 3 runs (200 atoms): 308 to 356 s each on 32 vCPUs (AMD EPYC, Intel Xeon).", "r²SCAN relaxation, 11 runs (200 atoms): 11 to 32 s each on one H100.", "r²SCAN single point, with a search for lower electronic states, in the DFT code (200 atoms): 941 s on 32 vCPUs (AMD EPYC).", "r²SCAN single point, with a search for lower electronic states, in the DFT code, 10 runs (200 atoms): 52 to 85 s each on one H100.", "PBEsol single point, with a search for lower electronic states, in the DFT code, 2 runs (200 atoms): 45 to 87 s each on one H100.", "PBEsol single point, with a search for lower electronic states, in the DFT code, 2 runs (200 atoms): 35 to 47 s each on one H200.", "RPBE single point, with a search for lower electronic states, in the DFT code, 2 runs (200 atoms): 41 to 48 s each on one H100.", "RPBE single point, with a search for lower electronic states, in the DFT code, 2 runs (200 atoms): 32 to 46 s each on one H200."]}